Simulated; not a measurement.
{"material": "F-43m BAs(110) on Pnma SrSnO₃(001)", "family": "junctions of semiconductors and insulators", "design": {"substrate": "SrSnO3", "film": "BAs", "fit": 1}, "method": "One abrupt interface between two stoichiometric slabs in vacuum, at 0 K, with the film strained to the substrate. Indices are on the axes of each space group's standard setting. Each crystal was relaxed beforehand in r²SCAN+rVV10 in VASP. The learned potential PET-MAD ranked its faces and endings, and with D3 chose the arrangement, and but for magnetic metals and some other magnets set the film's thinning and inner displacements and each slab's far face, which DFT holds as they are. r²SCAN+rVV10 in our DFT code (PAW, 480 eV, dipole correction) relaxed up to 6 Å on each side of the interface, and the same atoms of each slab alone, for up to three pairs of endings. The values are those of the pair with the highest work of separation less the cost of its two cuts, which is the potential's less what the bare slabs gain in DFT. Band edges are those of the unstrained bulk crystals in HSE06, plus any spin–orbit shift from r²SCAN in VASP, lined up by the atoms' potentials in each slab's middle, and followed to the interface along any field there.", "check_against_measurements": {"summary": "The valence offsets were compared with published measurements on 103 pairs, whatever face was measured, and the conduction offsets on 40, many of them derived from measured gaps. They were 0.91 and 0.93 eV off (root mean square). Half of the valence offsets were within 0.38 eV, but 19 missed by over 1 eV, and the worst by 3.9 eV. Sorted afterwards, those with a face that is said to be made neutral by a partly filled plane, or with a warning of a field, did no better than predicting no change, and those with a gap of over 6 eV were about 1.2 eV off. The work and the dipole are unchecked. About a fifth of the library was added after this comparison: most of its magnets, ordered alloys and semimetals, every crystal of over 24 atoms, and those with Pr, Nd or a noble gas.", "properties": {"valence offset": {"bar": "missed, with a mean error in a change of 0.92 eV, against a bar of 0.35 and 1.76 for predicting no change", "least_change_taken_as_resolved": "0.95 eV"}, "conduction offset": {"bar": "missed, with a mean error in a change of 0.70 eV, against a bar of 0.35 and 1.42 for predicting no change", "least_change_taken_as_resolved": "0.95 eV"}}}, "known_limit": "Our DFT code often warns that a k-mesh, which is shifted off Γ, lacks the crystal's symmetry. For 107 bulk crystals with that warning, the HSE06 gaps were within 0.1 eV of VASP's. Its effect on the slabs is untested.", "warnings": ["Nothing tests how far the two crystals would react in time, or whether this interface could be grown. Other faces, endings or oxygen contents can give very different values."], "caution": "Some of these results are doubtful; see the notes after them.", "substrate": {"formula": "SrSnO3", "space_group": "Pnma", "lattice_lengths_A": [5.719, 8.081, 5.718], "face": "(001)", "cells_in_the_ending": 1, "outer_planes_before_relaxing": "O, O at 0.4 Å, O at 1.2 Å, Sr₂Sn₂ at 1.6 Å (the cut goes through a plane of O₂, and leaves it partly filled, with O)", "on_the_relaxed_bare_face": "each element's outermost atom lies at a depth of 0.0 Å for O, 0.9 Å for Sr and 1.2 Å for Sn", "hse06_gap_eV": 3.57, "r2scan_rvv10_gap_without_spin_orbit_coupling_eV": 2.65, "spin_orbit_coupling_included": true, "bare_ionisation_energy_eV": 7.94, "bare_electron_affinity_eV": 4.37}, "film": {"formula": "BAs", "space_group": "F-43m", "lattice_lengths_A": [4.78, 4.78, 4.78], "face": "(110)", "cells_in_the_ending": 1, "outer_planes_before_relaxing": "BAs, BAs at 1.7 Å", "on_the_relaxed_bare_face": "each element's outermost atom lies at a depth of 0.0 Å for As and 0.6 Å for B", "note": "The lattice lengths are the unstrained crystal's, and the bare levels the strained film's.", "hse06_gap_eV": 1.75, "r2scan_rvv10_gap_without_spin_orbit_coupling_eV": 1.34, "spin_orbit_coupling_included": true, "bare_ionisation_energy_eV": 5.29, "bare_electron_affinity_eV": 3.53}, "fit": "3 cells of BAs(110) on 1 of SrSnO₃(001), with [1-1-2] along [100], in 46.2 Å² and 154 atoms; the film is strained by −2.3% and −2.4% in the plane and +0.9% along its normal", "values": {"valence_offset_eV": 3.73, "conduction_offset_eV": 1.91, "work_of_separation_J_per_m2": 2.61, "shortest_distance_across_A": 1.41, "interface_dipole_eV": 1.08, "alignment": "a broken gap (type III), with the lower conduction edge in SrSnO₃ and the higher valence edge in BAs"}, "standard_errors": {"valence_offset_eV": 0.2, "conduction_offset_eV": 0.2, "interface_dipole_eV": 0.2}, "definitions": {"valence_offset_eV": "The film's valence edge less the substrate's.", "conduction_offset_eV": "The film's conduction edge less the substrate's.", "work_of_separation_J_per_m2": "The energy to part the interface into two relaxed slabs, with the film still strained.", "shortest_distance_across_A": "The shortest distance between an atom of the substrate and one of the film.", "interface_dipole_eV": "How far joining raises the film's levels against the substrate's, from where a common vacuum level puts them.", "standard_errors": "Rough allowances for tied endings, a field in a slab, charge in r²SCAN's bands or a semimetal's gap on the k-mesh. They aren't statistical, and leave out the method's own error."}, "search": ["the learned potential PET-MAD, with D3's dispersion, relaxed 48 placings of 2 pairs of endings, and has a work of separation of 2.77 J/m² for this one", "SrSnO₃ ends, before relaxing and in one cell of its face, in O, O at 0.4 Å, O at 1.2 Å, Sr₂Sn₂ at 1.6 Å (the cut goes through a plane of O₂, and leaves it partly filled, with O)", "BAs ends, before relaxing and in one cell of its face, in BAs, BAs at 1.7 Å"], "other_endings": ["in the same DFT with SrSnO₃ ending in O₂, O at 0.9 Å, Sr₂Sn₂ at 1.2 Å, O at 1.6 Å, which ranks 0.53 J/m² behind: valence offset +3.40 eV, conduction offset +1.58 eV, dipole +1.17 eV and work of separation 1.93 J/m², with a bare ionisation energy of 7.52 eV for SrSnO₃ and B–O nearest across (its joined cell's furthest atom, of O, moved 1.44 Å; less sure, for charge in r²SCAN's own bands, a rearranged joined cell and the start of a reaction or of mixing)"], "bonding": "shortest distance across 1.41 Å (B–O, the film's atom first); contacts within 1.17 times their covalent radii and 0.7 Å of both atoms' shortest: B–O 6.5 per nm² at 1.41–1.49 Å, As–Sn 4.3 per nm² at 2.65–2.85 Å, As–Sr 4.3 per nm² at 2.89–3.15 Å", "structure": {"cell_A": [[5.719, 0.0, 0.0], [0.0, 8.081, 0.0], [0.0, 0.0, 57.6]], "symbols": "O O O Sr Sn Sn Sr O O O O O O Sr Sn Sn Sr O O O O O O Sr Sn Sn Sr O O O O O O Sr Sn Sn Sr O O O O O O Sr Sn Sn Sr O O O O O O Sr Sn Sn Sr O O O O O O Sr Sn Sn Sr O O O B As B As B As B As B As B As B As B As B As B As B As B As B As B As B As B As B As B As B As B As B As B As B As B As B As B As B As B As B As B As B As B As B As B As B As B As B As B As B As B As B As B As", "substrate_atoms": 70, "positions_from_the_learned_potential_A": [[3.88, 4.15, 7.24], [1.74, 7.95, 7.34], [0.17, 2.07, 8.01], [2.86, 6.08, 8.33], [5.44, 4.01, 8.43], [0.16, 0.06, 8.47], [2.77, 2.09, 8.14], [5.6, 6.06, 8.68], [4.07, 0.27, 9.45], [4.22, 3.53, 9.91], [1.15, 0.19, 10.21], [1.37, 3.89, 9.74], [2.86, 6.06, 10.86], [5.65, 2.05, 11.28], [2.85, 4.03, 11.26], [2.88, 0.01, 11.24], [0.14, 6.07, 11.29], [2.81, 2.01, 11.67], [4.47, 7.8, 12.5], [4.47, 4.32, 12.5], [1.62, 7.8, 12.88], [1.62, 4.32, 12.88], [0.07, 2.02, 13.74], [3.01, 6.06, 14.09], [0.0, 4.04, 14.12], [0.0, 0.0, 14.12], [2.71, 2.02, 14.15], [5.65, 6.06, 14.5], [4.1, 0.28, 15.36], [4.1, 3.76, 15.36], [1.24, 0.28, 15.74], [1.24, 3.76, 15.74], [2.79, 6.06, 16.6], [5.57, 2.02, 16.95], [2.86, 4.04, 16.98], [2.86, 0.0, 16.98], [0.15, 6.06, 17.01], [2.93, 2.02, 17.36], [4.47, 7.8, 18.22], [4.47, 4.32, 18.22], [1.62, 7.8, 18.6], [1.62, 4.32, 18.6], [0.07, 2.02, 19.46], [3.01, 6.06, 19.81], [0.0, 4.04, 19.84], [0.0, 0.0, 19.84], [2.71, 2.02, 19.87], [5.65, 6.06, 20.22], [4.1, 0.28, 21.08], [4.1, 3.76, 21.08], [1.22, 0.24, 21.49], [1.23, 3.8, 21.49], [2.83, 6.05, 22.37], [5.55, 2.02, 22.53], [2.84, 4.05, 22.72], [2.87, 8.06, 22.66], [0.12, 5.99, 22.69], [2.93, 2.02, 22.98], [4.5, 7.72, 23.99], [4.36, 4.33, 24.18], [1.65, 7.82, 24.34], [1.49, 4.4, 24.33], [5.69, 2.02, 24.95], [3.08, 6.13, 25.35], [0.04, 3.9, 25.75], [0.02, 0.1, 25.56], [2.84, 1.95, 25.35], [5.67, 5.92, 26.53], [3.87, 0.23, 26.69], [1.6, 3.2, 26.89], [5.46, 3.73, 49.8], [1.51, 2.96, 50.36], [4.26, 0.87, 48.48], [4.27, 2.9, 48.45], [5.22, 3.56, 46.73], [1.42, 2.9, 46.76], [2.36, 3.56, 45.05], [4.27, 2.9, 45.05], [5.22, 3.56, 43.34], [1.42, 2.9, 43.34], [2.36, 3.56, 41.64], [4.27, 2.9, 41.64], [5.22, 3.56, 39.94], [1.42, 2.9, 39.93], [4.26, 0.86, 38.23], [4.27, 2.9, 38.23], [5.22, 3.56, 36.53], [1.42, 2.9, 36.53], [2.36, 3.56, 34.82], [4.27, 2.9, 34.82], [5.22, 3.56, 33.12], [1.42, 2.9, 33.12], [2.36, 3.56, 31.43], [4.28, 2.9, 31.41], [5.21, 3.55, 29.7], [1.43, 2.9, 29.75], [2.3, 3.63, 28.04], [4.28, 2.93, 27.99], [3.55, 6.42, 49.8], [5.32, 5.65, 50.36], [2.36, 3.56, 48.48], [2.36, 5.59, 48.45], [3.31, 6.26, 46.73], [5.23, 5.6, 46.76], [0.45, 6.25, 45.05], [2.37, 5.59, 45.05], [3.31, 6.25, 43.34], [5.23, 5.59, 43.34], [0.45, 6.25, 41.64], [2.37, 5.59, 41.64], [3.31, 6.25, 39.94], [5.23, 5.59, 39.93], [2.36, 3.56, 38.23], [2.37, 5.59, 38.23], [3.31, 6.25, 36.53], [5.23, 5.59, 36.53], [0.45, 6.25, 34.82], [2.37, 5.59, 34.82], [3.31, 6.25, 33.12], [5.23, 5.59, 33.12], [0.44, 6.24, 31.38], [2.37, 5.59, 31.45], [3.29, 6.26, 29.77], [5.2, 5.58, 29.67], [0.44, 6.21, 27.91], [2.4, 5.64, 28.12], [1.64, 1.04, 49.8], [3.41, 0.27, 50.36], [0.45, 6.26, 48.48], [0.45, 0.2, 48.45], [1.4, 0.87, 46.73], [3.32, 0.21, 46.76], [4.26, 0.86, 45.05], [0.46, 0.2, 45.05], [1.4, 0.86, 43.34], [3.32, 0.2, 43.34], [4.26, 0.86, 41.64], [0.46, 0.2, 41.64], [1.4, 0.86, 39.94], [3.32, 0.2, 39.93], [0.45, 6.25, 38.23], [0.46, 0.2, 38.23], [1.4, 0.86, 36.53], [3.32, 0.2, 36.53], [4.26, 0.86, 34.82], [0.46, 0.2, 34.82], [1.4, 0.86, 33.12], [3.32, 0.2, 33.12], [4.27, 0.87, 31.41], [0.47, 0.19, 31.42], [1.46, 0.89, 29.75], [3.35, 0.2, 29.72], [4.28, 0.8, 27.94], [0.5, 0.18, 28.13]], "relaxed_positions_A": [[3.88, 4.15, 7.24], [1.74, 7.95, 7.34], [0.17, 2.07, 8.01], [2.86, 6.08, 8.33], [5.44, 4.01, 8.43], [0.16, 0.06, 8.47], [2.77, 2.09, 8.14], [5.6, 6.06, 8.68], [4.07, 0.27, 9.45], [4.22, 3.53, 9.91], [1.15, 0.19, 10.21], [1.37, 3.89, 9.74], [2.86, 6.06, 10.86], [5.65, 2.05, 11.28], [2.85, 4.03, 11.26], [2.88, 0.01, 11.24], [0.14, 6.07, 11.29], [2.81, 2.01, 11.67], [4.47, 7.8, 12.5], [4.47, 4.32, 12.5], [1.62, 7.8, 12.88], [1.62, 4.32, 12.88], [0.07, 2.02, 13.74], [3.01, 6.06, 14.09], [0.0, 4.04, 14.12], [0.0, 0.0, 14.12], [2.71, 2.02, 14.15], [5.65, 6.06, 14.5], [4.1, 0.28, 15.36], [4.1, 3.76, 15.36], [1.24, 0.28, 15.74], [1.24, 3.76, 15.74], [2.79, 6.06, 16.6], [5.57, 2.02, 16.95], [2.86, 4.04, 16.98], [2.86, 0.0, 16.98], [0.15, 6.06, 17.01], [2.93, 2.02, 17.36], [4.47, 7.8, 18.22], [4.47, 4.32, 18.22], [1.62, 7.8, 18.6], [1.62, 4.32, 18.6], [0.07, 2.02, 19.46], [3.01, 6.06, 19.81], [0.0, 4.04, 19.84], [0.0, 0.0, 19.84], [2.71, 2.02, 19.87], [5.65, 6.06, 20.22], [4.1, 0.28, 21.08], [4.1, 3.76, 21.08], [1.24, 0.26, 21.44], [1.24, 3.78, 21.46], [2.8, 6.05, 22.31], [5.56, 2.03, 22.57], [2.84, 4.05, 22.73], [2.86, 8.06, 22.66], [0.13, 5.99, 22.72], [2.93, 2.02, 22.97], [4.49, 7.73, 23.96], [4.36, 4.35, 24.14], [1.64, 7.82, 24.29], [1.49, 4.39, 24.34], [5.65, 2.02, 24.98], [3.09, 6.14, 25.38], [0.02, 3.89, 25.79], [0.01, 0.09, 25.56], [2.85, 1.96, 25.37], [5.61, 5.9, 26.57], [3.82, 0.22, 26.71], [1.56, 3.15, 26.93], [5.47, 3.72, 49.85], [1.52, 2.95, 50.4], [4.27, 0.86, 48.52], [4.28, 2.88, 48.49], [5.22, 3.55, 46.78], [1.43, 2.89, 46.8], [2.37, 3.55, 45.09], [4.28, 2.88, 45.09], [5.22, 3.55, 43.39], [1.42, 2.88, 43.39], [2.37, 3.55, 41.68], [4.28, 2.88, 41.68], [5.22, 3.55, 39.98], [1.42, 2.88, 39.98], [4.27, 0.85, 38.27], [4.28, 2.88, 38.27], [5.22, 3.55, 36.57], [1.42, 2.88, 36.57], [2.37, 3.55, 34.86], [4.28, 2.88, 34.86], [5.22, 3.55, 33.16], [1.42, 2.88, 33.16], [2.36, 3.56, 31.47], [4.28, 2.89, 31.46], [5.21, 3.54, 29.74], [1.42, 2.89, 29.79], [2.29, 3.6, 28.05], [4.26, 2.91, 28.02], [3.56, 6.41, 49.85], [5.33, 5.64, 50.4], [2.37, 3.55, 48.52], [2.37, 5.58, 48.49], [3.32, 6.25, 46.78], [5.24, 5.59, 46.8], [0.46, 6.24, 45.09], [2.38, 5.58, 45.09], [3.32, 6.24, 43.39], [5.24, 5.58, 43.39], [0.46, 6.24, 41.68], [2.38, 5.58, 41.68], [3.32, 6.24, 39.98], [5.24, 5.58, 39.98], [2.37, 3.55, 38.27], [2.38, 5.58, 38.27], [3.32, 6.24, 36.57], [5.24, 5.58, 36.57], [0.46, 6.24, 34.86], [2.38, 5.58, 34.86], [3.32, 6.24, 33.16], [5.24, 5.58, 33.16], [0.45, 6.23, 31.43], [2.37, 5.58, 31.48], [3.29, 6.25, 29.8], [5.2, 5.56, 29.71], [0.43, 6.2, 27.93], [2.38, 5.62, 28.13], [1.65, 1.02, 49.85], [3.42, 0.26, 50.4], [0.46, 6.25, 48.52], [0.46, 0.19, 48.49], [1.41, 0.86, 46.78], [3.33, 0.2, 46.8], [4.27, 0.85, 45.09], [0.47, 0.19, 45.09], [1.41, 0.85, 43.39], [3.33, 0.19, 43.39], [4.27, 0.85, 41.68], [0.47, 0.19, 41.68], [1.41, 0.85, 39.98], [3.33, 0.19, 39.98], [0.46, 6.24, 38.27], [0.47, 0.19, 38.27], [1.41, 0.85, 36.57], [3.33, 0.19, 36.57], [4.27, 0.85, 34.86], [0.47, 0.19, 34.86], [1.41, 0.85, 33.16], [3.33, 0.19, 33.16], [4.28, 0.86, 31.45], [0.47, 0.18, 31.46], [1.45, 0.87, 29.79], [3.35, 0.19, 29.75], [4.27, 0.79, 27.93], [0.47, 0.15, 28.17]], "largest_force_eV_per_A": 0.028}, "notes_on_the_results": {"warnings": ["The slab of SrSnO₃ carries a field, by which its levels are put 0.36 eV lower at the interface than in its middle. The values are less sure for that.", "SrSnO₃'s bare levels, and so the dipole, are those of its partly filled plane, and may be far from a real surface's. So may the line-up, where the crystals hardly bond.", "In r²SCAN's narrower gaps the two crystals' bands overlap, so charge that passes between them may make the offsets too small."]}, "run_times": ["structure search with the learned potential PET-MAD and D3 (154 atoms): 467 s on 16 vCPUs (AMD EPYC).", "r²SCAN+rVV10 potentials and edges of a bulk crystal in our DFT code, 2 runs (2 to 20 atoms): 4 to 15 s each on 16 vCPUs (AMD EPYC).", "HSE06 band edges of a bulk crystal in our DFT code (20 atoms): 12 s on 60 vCPUs (AMD EPYC).", "HSE06 band edges of a bulk crystal in our DFT code (2 atoms): 8 s on 16 vCPUs (Intel Xeon).", "r²SCAN+rVV10 relaxation of a slab in our DFT code, 5 runs (70 to 154 atoms): 45 to 797 s each on 16 vCPUs (AMD EPYC, Intel Xeon).", "r²SCAN+rVV10 single point of a slab in our DFT code, 5 runs (70 to 154 atoms): 36 to 455 s each on 16 vCPUs (AMD EPYC, Intel Xeon)."]}